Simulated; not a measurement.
{"formula": "BeMoN2", "space_group": "P6_3mc", "property": "orbital make-up of the electronic states", "method": {"name": "r²SCAN, with Löwdin's projections of the states", "program": "our DFT code", "known_error": "In our tests on 61 crystals, our DFT code and VASP agreed within 0.05 eV on a centre and 1 point on a share nine times in ten, but another choice of orbitals often changes a share by 10 to 60% of itself, and typically moves a centre by 0.1 eV, or by 0.3 for an early metal's d and 0.7 for a metal's p."}, "notes": ["Our DFT code projects the states on free atoms' orbitals, made orthogonal by Löwdin's method, and our own script averages over energy, so counts and shares are approximate.", "A shell's centre is the mean energy of the middle 80% of its filled states, over all its element's atoms, and its marks are the means around their 10% and 90% points. Its count includes its share of the bonds, so a formally empty shell has one too.", "What a shell has below the lowest energy that is counted, as in the 2s bands of N, O and F, is left out, so its count can be short.", "Energies are from the valence-band top, and states are counted down to −12 eV. A shell may have gaps between its marks, so its centre is a mean and needn't be a level. Weight in a distant band can pull a mark far out, and the centre too.", "The shares of the highest filled and the lowest empty state are means over any states that are degenerate with them. Those within 0.3 eV can differ, since a flatter band nearby can outweigh that state.", "The rest of the states lies in shells that aren't named, such as most elements' outer s, or in no orbital, as between the atoms. Most metals' empty p shells aren't projected on, so their neighbours' counts and shares take in part of that weight."], "caution": "The crystal's structure or ground state is in some doubt; see the notes after the results.", "structure": {"cell": {"a": 2.83, "c": 10.313}, "sites": [["Be", "2b", "1/3", "2/3", 0], ["Mo", "2b", "1/3", "2/3", 0.2238], ["N", "2b", "1/3", "2/3", 0.5867], ["N", "2b", "1/3", "2/3", 0.8439]], "relaxed_in": "r²SCAN", "starting_structure": "a guess, made by putting other elements into another crystal's structure, and relaxing or resizing it with learned potentials"}, "values": {"filled_shells": {"Mo 4d": {"electrons_per_atom": 4.3, "centre_eV": -4.21, "lower_mark_eV": -7.4, "upper_mark_eV": -1.6}, "N 2p": {"electrons_per_atom": 4.1, "centre_eV": -4.75, "lower_mark_eV": -7.4, "upper_mark_eV": -2.4}}, "shares_within_0.3_eV_of_the_valence_band_top_percent": {"Mo 4d": 54, "N 2p": 41, "the rest": 5}, "shares_within_0.3_eV_of_the_conduction_band_bottom_percent": {"Mo 4d": 59, "N 2p": 19, "the rest": 22}, "shares_of_the_highest_filled_state_percent": {"Mo 4d": 54, "N 2p": 42, "the rest": 4}, "shares_of_the_lowest_empty_state_percent": {"Mo 4d": 58, "N 2p": 17, "the rest": 24}}, "ground_state": {"method": "r²SCAN", "program": "our DFT code", "energy_above_hull_meV_per_atom": 49, "magnetic_order": "none"}, "notes_on_the_results": {"notes": ["The remaining notes are on the crystal's structure and ground state.", "The crystal lies 49 meV per atom above another structure of this formula, one from our own calculations in space group P6_3mc too but with its atoms arranged differently.", "At its size, the gap in r²SCAN is typically 20 to 40% too narrow, by our tests, and can be under half the real one."]}, "run_times": {"this_property": ["Our DFT code, r²SCAN single point with density of states (8 atoms, 432 k-points, 3,174-point k-mesh for the density of states): 35 s on 4 vCPUs (Intel Xeon)."]}}